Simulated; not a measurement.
{"material": "C2/m Ta₂Te₃(20-1) on P2₁/c Ba₃As₁₄(010)", "family": "metals on semiconductors and insulators", "design": {"substrate": "Ba3As14", "film": "Ta2Te3", "fit": 1}, "method": "One abrupt interface between two stoichiometric slabs in vacuum, at 0 K, with the film strained to the substrate. Indices are on the axes of each space group's standard setting. Each crystal was relaxed beforehand in r²SCAN+rVV10 in VASP. The learned potential PET-MAD ranked its faces and endings, and with D3 chose the arrangement, and but for magnetic metals and some other magnets set the film's thinning and inner displacements and each slab's far face, which DFT holds as they are. r²SCAN+rVV10 in our DFT code (PAW, 480 eV, dipole correction) relaxed up to 6 Å on each side of the interface, and the same atoms of each slab alone, for up to three pairs of endings. The values are those of the pair with the highest work of separation less the cost of its two cuts, which is the potential's less what the bare slabs gain in DFT. Band edges are those of the unstrained bulk crystals in HSE06, plus any spin–orbit shift from r²SCAN in VASP, lined up by the atoms' potentials in each slab's middle, and followed to the interface along any field there.", "check_against_measurements": {"summary": "The barriers were compared with published measurements on 249 pairs, whatever face was measured and with a pair's two barriers related by its measured gap, and were 0.45 eV off for electrons and 0.53 for holes (root mean square), with the largest misses on wide gaps. Their differences between two substrates under one metal beat predicting none, though for electrons only narrowly without the gaps of over 5 eV, but those between two metals on one substrate didn't: they were 0.44 eV off against 0.38, though 70% of those measured at 0.2 eV or more had the right sign. The works were compared with those of 62 pairs, mostly from liquid drops on ceramics or glass and then raised by 28% (the median by which the solid metals' calculated surface energies exceed their liquids' measured surface tensions), and were 0.76 J/m² too high on average, most of all on nitrides, SiC and diamond, and their differences were worse than predicting none (1.04 against 0.54 J/m²). The dipole is unchecked. Where two metals' barriers were calculated to differ by 0.65 eV or more, the measured difference was typically a third of that, so a ranking of metals is the calculation's, and may not hold in real contacts. The 25 electron barriers that were calculated at 0.6 eV or less, with 1.5 eV or more for holes, were 0.5 eV too low on average. About a fifth of the library was added after this comparison: most of its magnets, ordered alloys and semimetals, every crystal of over 24 atoms, and those with Pr, Nd or a noble gas. Eleven electron barriers with those metals, seven of them Cr's, were then 0.77 eV off, or 0.43 without Cr on BN, which was 2.2 eV too low. Three more were stopped unfinished.", "properties": {"electron barrier": {"bar": "missed, with an error in a change of substrate of 0.63 eV, against a bar of 0.40 and 1.31 for predicting no change", "least_change_taken_as_resolved": "0.65 eV"}, "hole barrier": {"bar": "missed, with an error in a change of substrate of 0.80 eV, against a bar of 0.40 and 1.71 for predicting no change", "least_change_taken_as_resolved": "0.8 eV"}}, "failed": {"a barrier's change between two metals on one substrate": "an error of 0.44 eV, against a bar of 0.40 and 0.38 for predicting no change", "work of separation": "an error in a change of 1.04 J/m², against a bar of 0.45 and 0.54 for predicting no change"}}, "known_limit": "Against measurements of liquid metals on crystals with a gap, this method's works of separation did worse than predicting no change. They are those of ideal, clean faces, and can be many times the measured ones, above all on diamond, SiC and nitrides.", "warnings": ["Only those faces of Ba₃As₁₄ that have small cells were tried, so it may have one of lower energy.", "Nothing tests how far the two crystals would react in time, or whether this interface could be grown. Other faces, endings or oxygen contents can give very different values."], "caution": "Some of these results are doubtful; see the notes after them.", "substrate": {"formula": "Ba3As14", "space_group": "P2_1/c", "lattice_lengths_A": [6.878, 13.681, 12.175], "face": "(010)", "cells_in_the_ending": 1, "outer_planes_before_relaxing": "As, As at 0.8 Å, As at 1.3 Å, BaAs at 1.8 Å (the cut goes through a plane of As₂, and leaves it partly filled, with As)", "on_the_relaxed_bare_face": "each element's outermost atom lies at a depth of 0.0 Å for As and 2.1 Å for Ba", "hse06_gap_eV": 1.76, "r2scan_rvv10_gap_without_spin_orbit_coupling_eV": 1.4, "spin_orbit_coupling_included": true, "bare_ionisation_energy_eV": 5.55, "bare_electron_affinity_eV": 3.79}, "film": {"formula": "Ta2Te3", "space_group": "C2/m", "lattice_lengths_A": [14.65, 3.519, 12.299], "face": "(20-1)", "cells_in_the_ending": 1, "outer_planes_before_relaxing": "Te, Te₂ at 0.8 Å, Ta at 1.9 Å, Ta at 2.3 Å", "on_the_relaxed_bare_face": "each element's outermost atom lies at a depth of 0.0 Å for Te and 2.0 Å for Ta", "note": "The lattice lengths are the unstrained crystal's, and the bare levels the strained film's.", "bare_work_function_eV": 4.75}, "fit": "4 cells of Ta₂Te₃(20-1) on 2 of Ba₃As₁₄(010), with [010] along [100], in 138.5 Å² and 216 atoms; the film is strained by −1.9% and −2.3% in the plane and +2.2% along its normal", "values": {"electron_barrier_eV": 0.51, "hole_barrier_eV": 1.25, "work_of_separation_J_per_m2": 0.26, "shortest_distance_across_A": 2.75, "interface_dipole_eV": 0.45}, "standard_errors": {}, "definitions": {"electron_barrier_eV": "The substrate's conduction edge less the Fermi level.", "hole_barrier_eV": "The Fermi level less the substrate's valence edge.", "work_of_separation_J_per_m2": "The energy to part the interface into two relaxed slabs, with the film still strained.", "shortest_distance_across_A": "The shortest distance between an atom of the substrate and one of the film.", "interface_dipole_eV": "How far joining raises the film's levels against the substrate's, from where a common vacuum level puts them."}, "search": ["the learned potential PET-MAD, with D3's dispersion, relaxed 32 placings, and has a work of separation of 0.35 J/m² for this one", "Ba₃As₁₄ ends, before relaxing and in one cell of its face, in As, As at 0.8 Å, As at 1.3 Å, BaAs at 1.8 Å (the cut goes through a plane of As₂, and leaves it partly filled, with As)", "Ta₂Te₃ ends, before relaxing and in one cell of its face, in Te, Te₂ at 0.8 Å, Ta at 1.9 Å, Ta at 2.3 Å"], "other_endings": [], "bonding": "shortest distance across 2.75 Å (Te–As, the film's atom first); contacts within 1.17 times their covalent radii and 0.7 Å of both atoms' shortest: Te–As 0.7 per nm² at 2.75 Å, Te–Ba 2.2 per nm² at 3.46–3.79 Å", "structure": {"cell_A": [[6.878, 0.0, 0.0], [-0.064, 20.135, 0.0], [0.0, 0.0, 56.0]], "symbols": "As As As Ba As As As As Ba As As As As Ba As As As As As As Ba As As As As Ba As As As As Ba As As As As As As Ba As As As As Ba As As As As Ba As As As As As As Ba As As As As Ba As As As As Ba As As As As As As Ba As As As As Ba As As As As Ba As As As As As As Ba As As As As Ba As As As As Ba As As As As As As Ba As As As As Ba As As As As Ba As As As As As As Ba As As As As Ba As As As As Ba As As As Te Te Te Ta Ta Ta Ta Te Te Te Te Te Te Ta Ta Ta Ta Te Te Te Te Te Te Ta Ta Ta Ta Te Te Te Te Te Te Ta Ta Ta Ta Te Te Te Te Te Te Ta Ta Ta Ta Te Te Te Te Te Te Ta Ta Ta Ta Te Te Te Te Te Te Ta Ta Ta Ta Te Te Te Te Te Te Ta Ta Ta Ta Te Te Te", "substrate_atoms": 136, "positions_from_the_learned_potential_A": [[1.08, 8.62, 6.9], [2.75, 7.13, 7.84], [1.45, 5.11, 8.28], [1.79, 0.87, 9.05], [6.26, 8.39, 8.52], [6.52, 6.11, 9.44], [2.9, 8.13, 10.09], [6.08, 1.9, 10.79], [3.47, 5.04, 10.92], [0.6, 8.01, 10.74], [3.86, 1.78, 11.63], [0.4, 3.76, 11.92], [0.67, 1.39, 12.77], [4.74, 8.78, 12.95], [5.68, 4.77, 13.37], [4.28, 2.82, 13.81], [2.55, 6.35, 13.85], [6.0, 1.32, 14.62], [0.82, 7.85, 14.67], [2.22, 9.81, 15.1], [1.32, 3.75, 15.52], [4.09, 6.43, 15.7], [3.8, 8.79, 16.58], [0.43, 6.8, 16.84], [4.18, 3.16, 17.61], [0.0, 0.0, 17.66], [2.67, 6.9, 17.71], [6.42, 3.27, 18.47], [3.05, 1.28, 18.73], [2.75, 3.64, 19.61], [5.53, 6.32, 19.79], [4.63, 0.26, 20.21], [6.02, 2.22, 20.65], [0.84, 8.75, 20.69], [4.3, 3.71, 21.46], [2.57, 7.25, 21.51], [1.17, 5.29, 21.94], [2.1, 1.28, 22.36], [6.18, 8.67, 22.54], [6.47, 6.31, 23.42], [2.96, 8.3, 23.68], [6.12, 1.87, 24.45], [3.42, 5.03, 24.5], [0.73, 8.2, 24.55], [3.88, 1.77, 25.31], [0.37, 3.76, 25.58], [0.67, 1.39, 26.45], [4.74, 8.78, 26.63], [5.68, 4.77, 27.05], [4.28, 2.82, 27.49], [2.55, 6.35, 27.53], [6.0, 1.32, 28.3], [0.82, 7.85, 28.35], [2.22, 9.81, 28.78], [1.24, 3.79, 29.15], [4.09, 6.37, 29.38], [3.84, 8.75, 30.21], [0.41, 6.84, 30.54], [3.71, 2.94, 31.53], [6.86, 0.06, 31.2], [2.64, 6.88, 31.36], [6.06, 3.28, 32.1], [2.96, 1.0, 32.85], [2.61, 3.26, 33.75], [5.31, 6.66, 33.25], [4.85, 0.02, 33.91], [6.22, 1.96, 34.2], [4.75, 3.82, 34.83], [1.04, 18.69, 6.9], [2.71, 17.2, 7.84], [1.42, 15.18, 8.28], [1.76, 10.94, 9.05], [6.23, 18.46, 8.52], [6.49, 16.18, 9.44], [2.87, 18.2, 10.09], [6.05, 11.96, 10.79], [3.43, 15.11, 10.92], [0.57, 18.08, 10.74], [3.83, 11.84, 11.63], [0.37, 13.83, 11.92], [0.63, 11.46, 12.77], [4.71, 18.85, 12.95], [5.64, 14.84, 13.37], [4.25, 12.88, 13.81], [2.52, 16.42, 13.85], [5.97, 11.39, 14.62], [0.79, 17.92, 14.67], [2.19, 19.88, 15.1], [1.29, 13.82, 15.52], [4.06, 16.5, 15.7], [3.76, 18.86, 16.58], [0.4, 16.87, 16.84], [4.15, 13.23, 17.61], [-0.03, 10.07, 17.66], [2.63, 16.97, 17.71], [6.39, 13.33, 18.47], [3.02, 11.34, 18.73], [2.72, 13.71, 19.61], [5.49, 16.39, 19.79], [4.59, 10.33, 20.21], [5.99, 12.29, 20.65], [0.81, 18.82, 20.69], [4.27, 13.78, 21.46], [2.54, 17.32, 21.51], [1.14, 15.36, 21.94], [2.07, 11.35, 22.36], [6.15, 18.74, 22.54], [6.44, 16.38, 23.42], [2.93, 18.37, 23.68], [6.09, 11.94, 24.45], [3.39, 15.1, 24.5], [0.69, 18.26, 24.55], [3.85, 11.83, 25.31], [0.34, 13.82, 25.58], [0.64, 11.46, 26.45], [4.71, 18.85, 26.63], [5.64, 14.84, 27.05], [4.25, 12.88, 27.49], [2.52, 16.42, 27.53], [5.97, 11.39, 28.3], [0.79, 17.92, 28.35], [2.19, 19.88, 28.78], [1.22, 13.86, 29.17], [4.08, 16.5, 29.36], [3.81, 18.87, 30.22], [0.44, 16.92, 30.59], [3.89, 12.86, 31.12], [6.83, 10.2, 31.17], [2.71, 16.97, 31.38], [6.1, 13.3, 31.92], [3.05, 10.91, 32.44], [2.49, 13.22, 33.15], [5.5, 16.3, 33.57], [4.83, 10.15, 33.81], [5.96, 12.28, 34.14], [4.09, 13.64, 34.85], [4.1, 0.93, 49.1], [2.37, 4.17, 48.32], [2.33, 17.57, 48.24], [2.38, 0.02, 47.1], [4.09, 2.5, 46.77], [2.33, 15.46, 46.37], [4.04, 17.95, 46.06], [4.1, 0.39, 44.92], [2.37, 3.72, 44.82], [2.33, 17.04, 44.07], [2.38, 1.3, 41.59], [2.32, 14.66, 40.88], [4.03, 17.99, 40.73], [4.08, 0.41, 39.59], [2.3, 2.86, 39.27], [4.04, 15.86, 38.92], [2.3, 18.35, 38.55], [2.38, 0.78, 37.38], [4.09, 4.07, 37.46], [4.02, 17.43, 36.57], [5.79, 11.0, 49.1], [4.06, 14.24, 48.32], [4.08, 7.5, 48.24], [4.07, 10.09, 47.1], [5.78, 12.56, 46.77], [4.08, 5.39, 46.37], [5.8, 7.88, 46.06], [5.79, 10.46, 44.92], [4.05, 13.79, 44.82], [4.08, 6.98, 44.07], [4.07, 11.37, 41.59], [4.08, 4.58, 40.78], [5.81, 7.9, 40.69], [5.79, 10.48, 39.59], [4.03, 12.96, 39.33], [5.84, 5.8, 38.85], [4.06, 8.29, 38.53], [4.06, 10.89, 37.44], [5.78, 14.19, 37.43], [5.81, 7.41, 36.55], [0.66, 0.93, 49.1], [5.81, 4.17, 48.32], [5.77, 17.57, 48.24], [5.82, 0.02, 47.1], [0.65, 2.5, 46.77], [5.77, 15.46, 46.37], [0.6, 17.95, 46.06], [0.66, 0.39, 44.92], [5.81, 3.72, 44.82], [5.77, 17.04, 44.07], [5.82, 1.3, 41.59], [5.76, 14.65, 40.88], [0.6, 17.99, 40.75], [0.68, 0.41, 39.6], [5.88, 2.87, 39.29], [0.59, 15.88, 38.94], [5.76, 18.34, 38.57], [5.83, 0.77, 37.44], [0.65, 4.12, 37.3], [0.58, 17.43, 36.55], [2.35, 11.0, 49.1], [0.62, 14.24, 48.32], [0.64, 7.5, 48.24], [0.63, 10.09, 47.1], [2.34, 12.56, 46.77], [0.64, 5.39, 46.37], [2.36, 7.88, 46.06], [2.35, 10.46, 44.92], [0.61, 13.79, 44.82], [0.64, 6.98, 44.07], [0.63, 11.37, 41.59], [0.65, 4.6, 40.82], [2.37, 7.89, 40.72], [2.34, 10.47, 39.6], [0.62, 12.96, 39.34], [2.32, 5.83, 38.84], [0.67, 8.29, 38.53], [0.63, 10.89, 37.42], [2.31, 14.21, 37.41], [2.38, 7.38, 36.48]], "relaxed_positions_A": [[1.08, 8.62, 6.9], [2.75, 7.13, 7.84], [1.45, 5.11, 8.28], [1.79, 0.87, 9.05], [6.26, 8.39, 8.52], [6.52, 6.11, 9.44], [2.9, 8.13, 10.09], [6.08, 1.9, 10.79], [3.47, 5.04, 10.92], [0.6, 8.01, 10.74], [3.86, 1.78, 11.63], [0.4, 3.76, 11.92], [0.67, 1.39, 12.77], [4.74, 8.78, 12.95], [5.68, 4.77, 13.37], [4.28, 2.82, 13.81], [2.55, 6.35, 13.85], [6.0, 1.32, 14.62], [0.82, 7.85, 14.67], [2.22, 9.81, 15.1], [1.32, 3.75, 15.52], [4.09, 6.43, 15.7], [3.8, 8.79, 16.58], [0.43, 6.8, 16.84], [4.18, 3.16, 17.61], [0.0, 0.0, 17.66], [2.67, 6.9, 17.71], [6.42, 3.27, 18.47], [3.05, 1.28, 18.73], [2.75, 3.64, 19.61], [5.53, 6.32, 19.79], [4.63, 0.26, 20.21], [6.02, 2.22, 20.65], [0.84, 8.75, 20.69], [4.3, 3.71, 21.46], [2.57, 7.25, 21.51], [1.17, 5.29, 21.94], [2.1, 1.28, 22.36], [6.18, 8.67, 22.54], [6.47, 6.31, 23.42], [2.96, 8.3, 23.68], [6.12, 1.87, 24.45], [3.42, 5.03, 24.5], [0.73, 8.2, 24.55], [3.88, 1.77, 25.31], [0.37, 3.76, 25.58], [0.67, 1.39, 26.45], [4.74, 8.78, 26.63], [5.68, 4.77, 27.05], [4.28, 2.82, 27.49], [2.55, 6.35, 27.53], [6.0, 1.32, 28.3], [0.82, 7.85, 28.35], [2.22, 9.81, 28.78], [1.26, 3.79, 29.2], [4.08, 6.38, 29.38], [3.8, 8.74, 30.25], [0.38, 6.84, 30.52], [3.78, 2.96, 31.5], [6.86, 0.07, 31.24], [2.61, 6.87, 31.35], [6.11, 3.31, 32.09], [3.01, 1.03, 32.83], [2.61, 3.3, 33.73], [5.28, 6.68, 33.29], [4.86, 0.11, 34.0], [6.23, 2.07, 34.2], [4.68, 3.85, 34.86], [1.04, 18.69, 6.9], [2.71, 17.2, 7.84], [1.42, 15.18, 8.28], [1.76, 10.94, 9.05], [6.23, 18.46, 8.52], [6.49, 16.18, 9.44], [2.87, 18.2, 10.09], [6.05, 11.96, 10.79], [3.43, 15.11, 10.92], [0.57, 18.08, 10.74], [3.83, 11.84, 11.63], [0.37, 13.83, 11.92], [0.63, 11.46, 12.77], [4.71, 18.85, 12.95], [5.64, 14.84, 13.37], [4.25, 12.88, 13.81], [2.52, 16.42, 13.85], [5.97, 11.39, 14.62], [0.79, 17.92, 14.67], [2.19, 19.88, 15.1], [1.29, 13.82, 15.52], [4.06, 16.5, 15.7], [3.76, 18.86, 16.58], [0.4, 16.87, 16.84], [4.15, 13.23, 17.61], [-0.03, 10.07, 17.66], [2.63, 16.97, 17.71], [6.39, 13.33, 18.47], [3.02, 11.34, 18.73], [2.72, 13.71, 19.61], [5.49, 16.39, 19.79], [4.59, 10.33, 20.21], [5.99, 12.29, 20.65], [0.81, 18.82, 20.69], [4.27, 13.78, 21.46], [2.54, 17.32, 21.51], [1.14, 15.36, 21.94], [2.07, 11.35, 22.36], [6.15, 18.74, 22.54], [6.44, 16.38, 23.42], [2.93, 18.37, 23.68], [6.09, 11.94, 24.45], [3.39, 15.1, 24.5], [0.69, 18.26, 24.55], [3.85, 11.83, 25.31], [0.34, 13.82, 25.58], [0.64, 11.46, 26.45], [4.71, 18.85, 26.63], [5.64, 14.84, 27.05], [4.25, 12.88, 27.49], [2.52, 16.42, 27.53], [5.97, 11.39, 28.3], [0.79, 17.92, 28.35], [2.19, 19.88, 28.78], [1.27, 13.84, 29.21], [4.07, 16.49, 29.38], [3.77, 18.85, 30.25], [0.41, 16.92, 30.56], [3.97, 12.85, 31.08], [6.84, 10.22, 31.23], [2.66, 16.97, 31.39], [6.17, 13.34, 31.9], [3.12, 10.92, 32.44], [2.52, 13.23, 33.08], [5.51, 16.28, 33.58], [4.86, 10.2, 33.87], [6.0, 12.35, 34.13], [4.09, 13.67, 34.8], [4.09, 0.92, 49.13], [2.35, 4.16, 48.35], [2.31, 17.55, 48.27], [2.37, 0.01, 47.13], [4.08, 2.48, 46.8], [2.32, 15.44, 46.4], [4.03, 17.94, 46.08], [4.09, 0.38, 44.95], [2.35, 3.7, 44.85], [2.31, 17.03, 44.1], [2.37, 1.29, 41.62], [2.31, 14.63, 40.93], [4.02, 17.96, 40.8], [4.07, 0.39, 39.61], [2.3, 2.84, 39.31], [4.02, 15.88, 38.99], [2.3, 18.34, 38.63], [2.36, 0.8, 37.43], [4.09, 4.1, 37.53], [4.02, 17.42, 36.65], [5.77, 10.99, 49.13], [4.04, 14.23, 48.35], [4.06, 7.49, 48.27], [4.05, 10.07, 47.13], [5.76, 12.55, 46.8], [4.07, 5.38, 46.4], [5.78, 7.87, 46.08], [5.77, 10.45, 44.95], [4.04, 13.77, 44.85], [4.07, 6.96, 44.1], [4.05, 11.35, 41.62], [4.08, 4.55, 40.85], [5.8, 7.88, 40.75], [5.78, 10.47, 39.61], [4.03, 12.95, 39.36], [5.84, 5.81, 38.92], [4.05, 8.29, 38.62], [4.04, 10.91, 37.48], [5.76, 14.21, 37.49], [5.8, 7.4, 36.64], [0.65, 0.92, 49.13], [5.79, 4.16, 48.35], [5.75, 17.55, 48.27], [5.8, 0.01, 47.13], [0.64, 2.48, 46.8], [5.75, 15.44, 46.4], [0.59, 17.94, 46.08], [0.65, 0.38, 44.95], [5.79, 3.7, 44.85], [5.75, 17.03, 44.1], [5.8, 1.29, 41.62], [5.75, 14.62, 40.92], [0.59, 17.97, 40.81], [0.66, 0.4, 39.63], [5.87, 2.86, 39.33], [0.59, 15.89, 39.0], [5.74, 18.33, 38.65], [5.82, 0.79, 37.49], [0.64, 4.13, 37.36], [0.57, 17.44, 36.62], [2.33, 10.99, 49.13], [0.6, 14.23, 48.35], [0.63, 7.49, 48.27], [0.61, 10.07, 47.13], [2.33, 12.55, 46.8], [0.63, 5.38, 46.4], [2.34, 7.87, 46.08], [2.34, 10.45, 44.95], [0.6, 13.77, 44.85], [0.63, 6.96, 44.1], [0.61, 11.35, 41.62], [0.65, 4.57, 40.87], [2.36, 7.87, 40.78], [2.33, 10.46, 39.62], [0.6, 12.94, 39.37], [2.32, 5.83, 38.9], [0.66, 8.29, 38.6], [0.62, 10.9, 37.45], [2.29, 14.21, 37.47], [2.37, 7.39, 36.57]], "largest_force_eV_per_A": 0.053}, "notes_on_the_results": {"warnings": ["Ba₃As₁₄'s bare levels, and so the dipole, are those of its partly filled plane, and may be far from a real surface's. So may the line-up, where the crystals hardly bond."]}, "run_times": ["structure search with the learned potential PET-MAD and D3 (216 atoms): 440 s on 16 vCPUs (AMD EPYC).", "r²SCAN+rVV10 potentials and edges of a bulk crystal in our DFT code (34 atoms): 16 s on 16 vCPUs (AMD EPYC).", "HSE06 band edges of a bulk crystal in our DFT code (34 atoms): 66 s on 60 vCPUs (Intel Xeon).", "r²SCAN+rVV10 relaxation of a slab in our DFT code, 3 runs (80 to 216 atoms): 460 to 1,639 s each on 16 vCPUs (Intel Xeon).", "r²SCAN+rVV10 single point of a slab in our DFT code (216 atoms): 467 s on 60 vCPUs (AMD EPYC).", "r²SCAN+rVV10 single point of a slab in our DFT code, 2 runs (80 to 136 atoms): 249 to 473 s each on 16 vCPUs (Intel Xeon)."]}